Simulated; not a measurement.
{"series": "Ordered monolayers: R = benzyl; bare TiN(100); 3.20 molecules per nm²", "what_changes": "the head", "about": "These values are gathered from the members' own records, and the series may have further members that aren't given here. A pair of members is compared in the methods that have both. The methods disagree on it if two put it in opposite orders, each by more than any stated margin, and it's otherwise too close to tell if one is within that margin. Signs are counted likewise. A percentage is null where the mean size is within the margin. Agreement between methods doesn't show that they're right.", "quantities": [{"quantity": "the energy of the equation, per molecule, in eV", "methods_and_checks": ["Plane-wave PAW DFT in VASP 6.6.1, at 0 K with no vibrations. rev-vdW-DF2 relaxed the structures, and r²SCAN+rVV10, optB88-vdW and BEEF-vdW are single points on those. These calculations missed our marks against measured monolayers, as their changes of work function are off by 69 to 87%, mostly too negative, and their energies are unchecked. A second, harder search of 55 random layers found a packing over 0.1 eV lower for 3 of them, by up to 0.3 eV (16%). It moved their changes of work function, which depend strongly on the packing, by about 0.14 eV (12%) on average, and by up to 1.6 eV."], "members": [{"member": "R–COOH → RCOO* + ½ H₂", "rev-vdW-DF2": -2.68, "r²SCAN+rVV10": -2.98, "optB88-vdW": -3.0, "BEEF-vdW": -2.37}, {"member": "R–PO(OH)₂ → RPO₃H* + ½ H₂", "rev-vdW-DF2": -3.37, "r²SCAN+rVV10": -3.71, "optB88-vdW": -3.7, "BEEF-vdW": -2.98}, {"member": "R–SH → RS* + ½ H₂", "rev-vdW-DF2": -1.56, "r²SCAN+rVV10": -1.74, "optB88-vdW": -1.79, "BEEF-vdW": -1.25}], "agreement": {"margin": 0.1, "all methods": {"on_each_member's_sign": {"agree": 3, "disagree": 0}, "on_each_pair's_order": {"agree": 3, "disagree": 0}}, "r²SCAN+rVV10 against rev-vdW-DF2": {"on_each_member's_sign": {"agree": 3, "disagree": 0}, "on_each_pair's_order": {"agree": 3, "disagree": 0}, "mean_difference": -0.273, "mean_absolute_difference_as_percent_of_the_mean_size": 10.8, "mean_absolute_difference_in_changes_between_members_as_percent_of_their_mean_size": 8.8}, "optB88-vdW against rev-vdW-DF2": {"on_each_member's_sign": {"agree": 3, "disagree": 0}, "on_each_pair's_order": {"agree": 3, "disagree": 0}, "mean_difference": -0.293, "mean_absolute_difference_as_percent_of_the_mean_size": 11.6, "mean_absolute_difference_in_changes_between_members_as_percent_of_their_mean_size": 5.5}, "BEEF-vdW against rev-vdW-DF2": {"on_each_member's_sign": {"agree": 3, "disagree": 0}, "on_each_pair's_order": {"agree": 3, "disagree": 0}, "mean_difference": 0.337, "mean_absolute_difference_as_percent_of_the_mean_size": 13.3, "mean_absolute_difference_in_changes_between_members_as_percent_of_their_mean_size": 4.4}}}, {"quantity": "the change of work function, in eV", "methods_and_checks": ["Plane-wave PAW DFT in VASP 6.6.1, at 0 K with no vibrations. rev-vdW-DF2 relaxed the structures, and r²SCAN+rVV10, optB88-vdW and BEEF-vdW are single points on those. These calculations missed our marks against measured monolayers, as their changes of work function are off by 69 to 87%, mostly too negative, and their energies are unchecked. A second, harder search of 55 random layers found a packing over 0.1 eV lower for 3 of them, by up to 0.3 eV (16%). It moved their changes of work function, which depend strongly on the packing, by about 0.14 eV (12%) on average, and by up to 1.6 eV."], "members": [{"member": "R–COOH → RCOO* + ½ H₂", "rev-vdW-DF2": 0.26, "r²SCAN+rVV10": 0.37, "optB88-vdW": 0.3, "BEEF-vdW": 0.38}, {"member": "R–PO(OH)₂ → RPO₃H* + ½ H₂", "rev-vdW-DF2": 0.45, "r²SCAN+rVV10": 0.6, "optB88-vdW": 0.5, "BEEF-vdW": 0.57}, {"member": "R–SH → RS* + ½ H₂", "rev-vdW-DF2": 0.95, "r²SCAN+rVV10": 1.14, "optB88-vdW": 0.99, "BEEF-vdW": 1.08}], "agreement": {"margin": 0.3, "all methods": {"on_each_member's_sign": {"agree": 2, "disagree": 0, "too_close_to_tell": 1}, "on_each_pair's_order": {"agree": 2, "disagree": 0, "too_close_to_tell": 1}}, "r²SCAN+rVV10 against rev-vdW-DF2": {"on_each_member's_sign": {"agree": 2, "disagree": 0, "too_close_to_tell": 1}, "on_each_pair's_order": {"agree": 2, "disagree": 0, "too_close_to_tell": 1}, "mean_difference": 0.15, "mean_absolute_difference_as_percent_of_the_mean_size": 27.1, "mean_absolute_difference_in_changes_between_members_as_percent_of_their_mean_size": 11.6}, "optB88-vdW against rev-vdW-DF2": {"on_each_member's_sign": {"agree": 2, "disagree": 0, "too_close_to_tell": 1}, "on_each_pair's_order": {"agree": 2, "disagree": 0, "too_close_to_tell": 1}, "mean_difference": 0.0433, "mean_absolute_difference_as_percent_of_the_mean_size": 7.8, "mean_absolute_difference_in_changes_between_members_as_percent_of_their_mean_size": 1.4}, "BEEF-vdW against rev-vdW-DF2": {"on_each_member's_sign": {"agree": 2, "disagree": 0, "too_close_to_tell": 1}, "on_each_pair's_order": {"agree": 2, "disagree": 0, "too_close_to_tell": 1}, "mean_difference": 0.123, "mean_absolute_difference_as_percent_of_the_mean_size": 22.3, "mean_absolute_difference_in_changes_between_members_as_percent_of_their_mean_size": 1.4}}}]}